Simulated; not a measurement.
{"material": "R-3 TiNb₃O₆(10-11) on P-3m1 HfSe₂(0001)", "family": "junctions of semiconductors and insulators", "design": {"substrate": "HfSe2", "film": "TiNb3O6", "fit": 1}, "method": "One abrupt interface between two stoichiometric slabs in vacuum, at 0 K, with the film strained to the substrate. Indices are on the axes of each space group's standard setting. Each crystal was relaxed beforehand in r²SCAN+rVV10 in VASP. The learned potential PET-MAD ranked its faces and endings, and with D3 chose the arrangement, and but for magnetic metals and some other magnets set the film's thinning and inner displacements and each slab's far face, which DFT holds as they are. r²SCAN+rVV10 in our DFT code (PAW, 480 eV, dipole correction) relaxed up to 6 Å on each side of the interface, and the same atoms of each slab alone, for up to three pairs of endings. The values are those of the pair with the highest work of separation less the cost of its two cuts, which is the potential's less what the bare slabs gain in DFT. Band edges are those of the unstrained bulk crystals in HSE06, plus any spin–orbit shift from r²SCAN in VASP, lined up by the atoms' potentials in each slab's middle, and followed to the interface along any field there.", "check_against_measurements": {"summary": "The valence offsets were compared with published measurements on 103 pairs, whatever face was measured, and the conduction offsets on 40, many of them derived from measured gaps. They were 0.91 and 0.93 eV off (root mean square). Half of the valence offsets were within 0.38 eV, but 19 missed by over 1 eV, and the worst by 3.9 eV. Sorted afterwards, those with a face that is said to be made neutral by a partly filled plane, or with a warning of a field, did no better than predicting no change, and those with a gap of over 6 eV were about 1.2 eV off. The work and the dipole are unchecked. About a fifth of the library was added after this comparison: most of its magnets, ordered alloys and semimetals, every crystal of over 24 atoms, and those with Pr, Nd or a noble gas.", "properties": {"valence offset": {"bar": "missed, with a mean error in a change of 0.92 eV, against a bar of 0.35 and 1.76 for predicting no change", "least_change_taken_as_resolved": "0.95 eV"}, "conduction offset": {"bar": "missed, with a mean error in a change of 0.70 eV, against a bar of 0.35 and 1.42 for predicting no change", "least_change_taken_as_resolved": "0.95 eV"}}}, "warnings": ["Nothing tests how far the two crystals would react in time, or whether this interface could be grown. Other faces, endings or oxygen contents can give very different values."], "substrate": {"formula": "HfSe2", "space_group": "P-3m1", "lattice_lengths_A": [3.755, 3.755, 6.19], "face": "(0001)", "cells_in_the_ending": 1, "outer_planes_before_relaxing": "Se, Hf at 1.6 Å", "on_the_relaxed_bare_face": "each element's outermost atom lies at a depth of 0.0 Å for Se and 1.5 Å for Hf", "hse06_gap_eV": 1.0, "r2scan_rvv10_gap_without_spin_orbit_coupling_eV": 0.78, "spin_orbit_coupling_included": true, "bare_ionisation_energy_eV": 5.87, "bare_electron_affinity_eV": 4.87}, "film": {"formula": "TiNb3O6", "space_group": "R-3", "lattice_lengths_A": [7.904, 7.904, 14.392], "face": "(10-11)", "cells_in_the_ending": 1, "outer_planes_before_relaxing": "O, O at 0.5 Å, TiNbO at 0.9 Å, O₂ at 1.5 Å", "on_the_relaxed_bare_face": "each element's outermost atom lies at a depth of 0.0 Å for O, 0.8 Å for Nb and 1.2 Å for Ti", "note": "The lattice lengths are the unstrained crystal's, and the bare levels the strained film's.", "hse06_gap_eV": 1.35, "r2scan_rvv10_gap_without_spin_orbit_coupling_eV": 0.72, "spin_orbit_coupling_included": true, "bare_ionisation_energy_eV": 4.98, "bare_electron_affinity_eV": 3.63}, "fit": "2 cells of TiNb₃O₆(10-11) on 7 of HfSe₂(0001), with [1-10-1] along [1-100], in 85.5 Å² and 244 atoms; the film is strained by +4.2% and −2.4% in the plane and −0.6% along its normal", "values": {"valence_offset_eV": 0.38, "conduction_offset_eV": 0.73, "work_of_separation_J_per_m2": 0.38, "shortest_distance_across_A": 2.82, "interface_dipole_eV": -0.51, "alignment": "staggered (type II), with the lower conduction edge in HfSe₂ and the higher valence edge in TiNb₃O₆"}, "standard_errors": {}, "definitions": {"valence_offset_eV": "The film's valence edge less the substrate's.", "conduction_offset_eV": "The film's conduction edge less the substrate's.", "work_of_separation_J_per_m2": "The energy to part the interface into two relaxed slabs, with the film still strained.", "shortest_distance_across_A": "The shortest distance between an atom of the substrate and one of the film.", "interface_dipole_eV": "How far joining raises the film's levels against the substrate's, from where a common vacuum level puts them."}, "search": ["the learned potential PET-MAD, with D3's dispersion, relaxed 32 placings, and has a work of separation of 0.60 J/m² for this one", "HfSe₂ ends, before relaxing and in one cell of its face, in Se, Hf at 1.6 Å", "TiNb₃O₆ ends, before relaxing and in one cell of its face, in O, O at 0.5 Å, TiNbO at 0.9 Å, O₂ at 1.5 Å"], "other_endings": [], "bonding": "shortest distance across 2.82 Å (O–Se, the film's atom first); contacts within 1.17 times their covalent radii and 0.7 Å of both atoms' shortest: Nb–Se 2.3 per nm² at 2.98–3.06 Å", "structure": {"cell_A": [[0.0, 6.503, 0.0], [-13.142, -3.252, 0.0], [0.0, 0.0, 60.48]], "symbols": "Se Hf Se Se Hf Se Se Hf Se Se Hf Se Se Hf Se Se Hf Se Se Hf Se Se Hf Se Se Hf Se Se Hf Se Se Hf Se Se Hf Se Se Hf Se Se Hf Se Se Hf Se Se Hf Se Se Hf Se Se Hf Se Se Hf Se Se Hf Se Se Hf Se Se Hf Se Se Hf Se Se Hf Se Se Hf Se Se Hf Se Se Hf Se Se Hf Se O O Nb Ti O O O Nb Nb O O Nb Nb O O O Ti Nb O O O O Nb Ti O O O Nb Nb O O Nb Nb O O O Ti Nb O O O O Nb Ti O O O Nb Nb O O Nb Nb O O O Ti Nb O O O O Nb Ti O O O Nb Nb O O Nb Nb O O O Ti Nb O O O O Nb Ti O O O Nb Nb O O Nb Nb O O O Ti Nb O O O O Nb Ti O O O Nb Nb O O Nb Nb O O O Ti Nb O O O O Nb Ti O O O Nb Nb O O Nb Nb O O O Ti Nb O O O O Nb Ti O O O Nb Nb O O Nb Nb O O O Ti Nb O O", "substrate_atoms": 84, "positions_from_the_learned_potential_A": [[-9.39, 1.08, 6.52], [-11.27, -0.01, 8.07], [-11.27, 2.17, 9.63], [-9.39, 1.08, 12.73], [-11.26, -0.0, 14.29], [-11.26, 2.17, 15.84], [-9.39, 1.08, 18.92], [-11.26, -0.0, 20.48], [-11.26, 2.17, 22.03], [-9.3, 1.03, 25.14], [-11.29, -0.03, 26.55], [-11.29, 2.08, 28.25], [-5.63, 1.08, 6.52], [-7.51, -0.01, 8.07], [-7.51, 2.17, 9.63], [-5.63, 1.08, 12.73], [-7.51, -0.0, 14.29], [-7.51, 2.17, 15.84], [-5.63, 1.08, 18.92], [-7.51, -0.0, 20.48], [-7.51, 2.17, 22.03], [-5.62, 1.09, 25.27], [-7.47, -0.0, 26.81], [-7.53, 2.15, 28.32], [-7.51, 4.33, 6.52], [-9.39, 3.25, 8.07], [-9.39, -1.08, 9.63], [-7.51, 4.34, 12.73], [-9.39, 3.25, 14.29], [-9.39, -1.08, 15.84], [-7.51, 4.34, 18.92], [-9.39, 3.25, 20.48], [-9.39, -1.08, 22.03], [-7.48, 4.34, 25.24], [-9.38, 3.15, 26.7], [-9.5, -1.14, 28.2], [-1.88, 1.08, 6.52], [-3.76, -0.01, 8.07], [-3.76, 2.17, 9.63], [-1.88, 1.08, 12.73], [-3.75, -0.0, 14.29], [-3.75, 2.17, 15.84], [-1.88, 1.08, 18.92], [-3.75, -0.0, 20.48], [-3.75, 2.17, 22.03], [-1.92, 1.07, 25.12], [-3.71, -0.02, 26.76], [-3.71, 2.23, 28.31], [-3.76, 4.33, 6.52], [-5.64, 3.25, 8.07], [-5.63, -1.08, 9.63], [-3.75, 4.34, 12.73], [-5.63, 3.25, 14.29], [-5.63, -1.08, 15.84], [-3.75, 4.34, 18.92], [-5.63, 3.25, 20.48], [-5.63, -1.08, 22.03], [-3.81, 4.35, 25.2], [-5.66, 3.26, 26.81], [-5.58, -1.05, 28.44], [-11.27, -2.17, 6.52], [-0.0, 6.5, 8.07], [-0.0, 2.17, 9.63], [-11.26, -2.17, 12.73], [0.0, 0.0, 14.29], [-0.0, 2.17, 15.84], [-11.26, -2.17, 18.92], [0.0, 0.0, 20.48], [-0.0, 2.17, 22.03], [-11.2, -2.24, 25.08], [-13.12, 3.25, 26.6], [-13.09, -1.11, 28.12], [-0.0, 4.33, 6.52], [-1.88, 3.25, 8.07], [-1.88, 5.42, 9.63], [-0.0, 4.34, 12.73], [-1.88, 3.25, 14.29], [-1.88, 5.42, 15.84], [-0.0, 4.34, 18.92], [-1.88, 3.25, 20.48], [-1.88, 5.42, 22.03], [-0.0, 4.33, 25.03], [-1.84, 3.27, 26.62], [-1.78, 5.41, 28.19], [-11.96, 1.94, 53.96], [-10.51, -0.77, 53.5], [-10.31, 1.28, 53.2], [-8.94, -1.58, 52.72], [-9.5, 3.16, 52.94], [-8.43, 0.44, 52.56], [-7.02, -1.73, 52.51], [-12.84, 1.82, 52.23], [-11.72, -0.65, 51.75], [-12.36, -2.76, 51.63], [-9.78, -1.43, 51.03], [-10.46, 2.96, 51.01], [-9.31, 0.57, 50.59], [-8.58, 2.48, 50.29], [-7.1, 0.31, 50.16], [-12.6, -0.88, 49.85], [-6.79, 2.28, 49.73], [-11.9, 1.02, 49.58], [-11.46, 3.06, 49.21], [-10.07, 0.39, 48.72], [-7.1, 2.17, 47.88], [-12.26, 1.1, 47.39], [-11.83, 3.14, 47.05], [-10.34, 0.25, 46.87], [-11.1, -1.48, 46.8], [-10.02, 2.25, 46.45], [-8.55, 0.07, 46.3], [-7.81, 2.02, 45.97], [-6.68, -0.45, 45.58], [-7.31, 3.96, 45.46], [-11.32, 0.41, 45.0], [-11.95, -1.68, 44.88], [-10.83, 2.35, 44.48], [-10.08, -2.2, 44.17], [-8.62, 2.12, 44.0], [-7.54, -0.66, 43.65], [-8.29, 4.12, 43.59], [-6.81, 1.23, 43.41], [-12.94, -1.61, 43.07], [-11.54, 2.21, 42.58], [-8.57, 3.98, 41.73], [-7.15, 1.29, 41.24], [-6.73, 3.33, 40.9], [-11.81, 2.06, 40.72], [-12.57, 0.34, 40.66], [-11.49, -2.44, 40.3], [-10.02, 1.89, 40.15], [-9.28, 3.84, 39.83], [-8.15, 1.37, 39.43], [-8.78, -0.73, 39.31], [-12.79, 2.23, 38.86], [-6.85, -1.49, 38.73], [-12.3, -2.34, 38.34], [-11.55, -0.38, 38.02], [-10.08, 3.93, 37.86], [-9.01, 1.16, 37.51], [-9.76, -0.57, 37.44], [-8.28, 3.04, 37.26], [-7.84, -1.42, 36.93], [-6.44, 2.4, 36.43], [-10.03, -0.7, 35.59], [-8.65, 3.14, 35.1], [-8.2, -1.32, 34.76], [-6.72, 2.29, 34.58], [-7.51, 0.57, 34.5], [-12.97, -0.61, 34.17], [-11.5, -2.77, 34.0], [-10.77, -0.85, 33.68], [-9.62, 3.25, 33.29], [-10.33, 1.15, 33.22], [-7.71, 2.45, 32.71], [-8.35, 0.35, 32.58], [-7.21, 4.38, 32.15], [-13.04, 1.44, 31.8], [-11.6, -0.71, 31.7], [-10.54, 3.09, 31.36], [-11.12, 1.32, 31.48], [-9.7, -1.55, 31.03], [-9.48, 0.5, 30.84], [-8.02, 4.2, 30.43], [-5.39, 0.31, 53.96], [-3.94, 4.11, 53.5], [-3.74, -0.35, 53.2], [-2.37, 3.3, 52.72], [-2.93, 1.53, 52.94], [-1.86, 5.31, 52.56], [-0.45, 3.14, 52.51], [-6.26, 0.2, 52.23], [-5.15, 4.23, 51.75], [-5.79, 2.12, 51.63], [-3.21, 3.44, 51.03], [-3.89, 1.33, 51.01], [-2.74, 5.45, 50.59], [-2.01, 0.86, 50.29], [-0.53, 5.18, 50.16], [-6.03, 4.0, 49.85], [-0.22, 0.65, 49.73], [-5.33, -0.61, 49.58], [-4.89, 1.43, 49.21], [-3.5, 5.27, 48.72], [-0.53, 0.54, 47.88], [-5.69, -0.52, 47.39], [-5.26, 1.51, 47.05], [-3.77, 5.13, 46.87], [-4.53, 3.4, 46.8], [-3.45, 0.63, 46.45], [-1.98, 4.95, 46.3], [-1.24, 0.39, 45.97], [-0.11, 4.43, 45.58], [-0.74, 2.33, 45.46], [-4.75, 5.29, 45.0], [-5.38, 3.19, 44.88], [-4.26, 0.73, 44.48], [-3.51, 2.68, 44.17], [-2.05, 0.49, 44.0], [-0.97, 4.22, 43.65], [-1.72, 2.49, 43.59], [-0.24, 6.1, 43.41], [-6.37, 3.27, 43.07], [-4.97, 0.58, 42.58], [-1.99, 2.36, 41.73], [-0.58, 6.17, 41.24], [-0.16, 1.7, 40.9], [-5.24, 0.44, 40.72], [-6.0, -1.29, 40.66], [-4.91, 2.44, 40.3], [-3.45, 0.26, 40.15], [-2.7, 2.21, 39.83], [-1.58, -0.26, 39.43], [-2.21, 4.15, 39.31], [-6.21, 0.6, 38.86], [-0.28, 3.38, 38.73], [-5.73, 2.54, 38.34], [-4.98, 4.5, 38.02], [-3.51, 2.31, 37.86], [-2.44, -0.47, 37.51], [-3.19, 4.31, 37.44], [-1.7, 1.42, 37.26], [-1.27, 3.46, 36.93], [-13.01, -2.48, 36.43], [-3.46, 4.17, 35.59], [-2.06, 1.5, 35.1], [-1.62, 3.54, 34.74], [-0.15, 0.65, 34.57], [-0.93, 5.44, 34.48], [-6.4, 4.26, 34.19], [-4.93, 2.06, 34.03], [-4.2, 3.98, 33.7], [-3.06, 1.58, 33.3], [-3.75, -0.53, 33.23], [-1.14, 0.81, 32.71], [-1.79, 5.2, 32.55], [-0.63, 2.76, 32.13], [-6.47, -0.19, 31.86], [-5.07, 4.08, 31.74], [-4.0, 1.35, 31.4], [-4.59, -0.42, 31.5], [-3.19, 3.2, 31.06], [-2.96, 5.25, 30.84], [-1.5, 2.51, 30.45]], "relaxed_positions_A": [[-9.39, 1.08, 6.52], [-11.27, -0.01, 8.07], [-11.27, 2.17, 9.63], [-9.39, 1.08, 12.73], [-11.26, 0.0, 14.29], [-11.26, 2.17, 15.84], [-9.39, 1.08, 18.92], [-11.26, 0.0, 20.48], [-11.26, 2.17, 22.03], [-9.32, 1.05, 25.09], [-11.29, -0.03, 26.52], [-11.29, 2.11, 28.18], [-5.63, 1.08, 6.52], [-7.51, -0.01, 8.07], [-7.51, 2.17, 9.63], [-5.63, 1.08, 12.73], [-7.51, 0.0, 14.29], [-7.51, 2.17, 15.84], [-5.63, 1.08, 18.92], [-7.51, 0.0, 20.48], [-7.51, 2.17, 22.03], [-5.62, 1.08, 25.2], [-7.5, -0.0, 26.74], [-7.54, 2.15, 28.28], [-7.51, 4.33, 6.52], [-9.39, 3.25, 8.07], [-9.39, -1.08, 9.63], [-7.51, 4.34, 12.73], [-9.39, 3.25, 14.29], [-9.39, -1.08, 15.84], [-7.51, 4.34, 18.92], [-9.39, 3.25, 20.48], [-9.39, -1.08, 22.03], [-7.48, 4.34, 25.17], [-9.38, 3.2, 26.65], [-9.49, -1.11, 28.16], [-1.88, 1.08, 6.52], [-3.76, -0.01, 8.07], [-3.76, 2.17, 9.63], [-1.88, 1.08, 12.73], [-3.75, 0.0, 14.29], [-3.75, 2.17, 15.84], [-1.88, 1.08, 18.92], [-3.75, 0.0, 20.48], [-3.75, 2.17, 22.03], [-1.92, 1.09, 25.1], [-3.73, -0.01, 26.73], [-3.72, 2.21, 28.28], [-3.76, 4.33, 6.52], [-5.64, 3.25, 8.07], [-5.63, -1.08, 9.63], [-3.75, 4.34, 12.73], [-5.63, 3.25, 14.29], [-5.63, -1.08, 15.84], [-3.75, 4.34, 18.92], [-5.63, 3.25, 20.48], [-5.63, -1.08, 22.03], [-3.8, 4.35, 25.16], [-5.65, 3.25, 26.75], [-5.61, -1.06, 28.35], [-11.27, -2.17, 6.52], [-0.0, 6.5, 8.07], [-0.0, 2.17, 9.63], [-11.26, -2.17, 12.73], [0.0, 0.0, 14.29], [0.0, 2.17, 15.84], [-11.26, -2.17, 18.92], [0.0, 0.0, 20.48], [0.0, 2.17, 22.03], [-11.21, -2.23, 25.02], [-13.13, 3.26, 26.57], [-13.09, -1.1, 28.11], [-0.0, 4.33, 6.52], [-1.88, 3.25, 8.07], [-1.88, 5.42, 9.63], [0.0, 4.34, 12.73], [-1.88, 3.25, 14.29], [-1.88, 5.42, 15.84], [0.0, 4.34, 18.92], [-1.88, 3.25, 20.48], [-1.88, 5.42, 22.03], [-0.02, 4.33, 25.01], [-1.85, 3.27, 26.63], [-1.79, 5.42, 28.18], [-11.95, 1.93, 53.99], [-10.5, -0.77, 53.53], [-10.29, 1.27, 53.22], [-8.93, -1.58, 52.74], [-9.48, 3.15, 52.96], [-8.42, 0.43, 52.58], [-7.01, -1.74, 52.54], [-12.82, 1.82, 52.26], [-11.71, -0.65, 51.78], [-12.35, -2.77, 51.66], [-9.76, -1.44, 51.06], [-10.45, 2.95, 51.03], [-9.3, 0.57, 50.62], [-8.57, 2.48, 50.32], [-7.09, 0.3, 50.19], [-12.59, -0.88, 49.88], [-6.78, 2.27, 49.76], [-11.89, 1.01, 49.6], [-11.45, 3.05, 49.24], [-10.06, 0.39, 48.75], [-7.09, 2.16, 47.9], [-12.25, 1.1, 47.41], [-11.82, 3.13, 47.07], [-10.33, 0.24, 46.89], [-11.09, -1.48, 46.83], [-10.01, 2.25, 46.47], [-8.54, 0.07, 46.32], [-7.8, 2.02, 46.0], [-6.67, -0.45, 45.6], [-7.3, 3.95, 45.48], [-11.31, 0.41, 45.03], [-11.94, -1.69, 44.9], [-10.82, 2.35, 44.51], [-10.07, -2.2, 44.19], [-8.61, 2.11, 44.03], [-7.53, -0.66, 43.68], [-8.28, 4.11, 43.61], [-6.8, 1.22, 43.43], [-12.93, -1.61, 43.1], [-11.53, 2.2, 42.6], [-8.55, 3.98, 41.76], [-7.14, 1.29, 41.27], [-6.72, 3.32, 40.93], [-11.8, 2.06, 40.75], [-12.56, 0.33, 40.68], [-11.47, -2.44, 40.33], [-10.01, 1.88, 40.18], [-9.26, 3.83, 39.85], [-8.14, 1.36, 39.46], [-8.77, -0.74, 39.34], [-12.77, 2.22, 38.88], [-6.84, -1.5, 38.76], [-12.29, -2.34, 38.36], [-11.54, -0.39, 38.05], [-10.07, 3.93, 37.88], [-9.0, 1.15, 37.53], [-9.75, -0.58, 37.47], [-8.26, 3.04, 37.29], [-7.83, -1.42, 36.95], [-6.42, 2.39, 36.46], [-10.02, -0.71, 35.61], [-8.63, 3.12, 35.13], [-8.19, -1.34, 34.78], [-6.72, 2.27, 34.61], [-7.49, 0.55, 34.54], [-12.96, -0.63, 34.22], [-11.5, -2.8, 34.02], [-10.78, -0.87, 33.73], [-9.61, 3.22, 33.31], [-10.33, 1.13, 33.28], [-7.69, 2.44, 32.74], [-8.34, 0.36, 32.61], [-7.23, 4.39, 32.17], [-13.04, 1.46, 31.85], [-11.62, -0.71, 31.77], [-10.52, 3.05, 31.36], [-11.13, 1.31, 31.55], [-9.73, -1.58, 31.1], [-9.5, 0.48, 30.89], [-8.01, 4.24, 30.43], [-5.38, 0.31, 53.99], [-3.93, 4.1, 53.53], [-3.72, -0.35, 53.22], [-2.36, 3.29, 52.74], [-2.91, 1.53, 52.96], [-1.85, 5.31, 52.58], [-0.44, 3.14, 52.54], [-6.25, 0.19, 52.26], [-5.14, 4.23, 51.78], [-5.78, 2.11, 51.66], [-3.19, 3.44, 51.06], [-3.88, 1.33, 51.03], [-2.73, 5.45, 50.62], [-2.0, 0.85, 50.32], [-0.52, 5.18, 50.19], [-6.01, 4.0, 49.88], [-0.2, 0.64, 49.76], [-5.32, -0.61, 49.6], [-4.88, 1.43, 49.24], [-3.49, 5.26, 48.75], [-0.52, 0.54, 47.9], [-5.68, -0.53, 47.41], [-5.25, 1.51, 47.07], [-3.76, 5.12, 46.89], [-4.52, 3.4, 46.83], [-3.44, 0.62, 46.47], [-1.97, 4.94, 46.32], [-1.23, 0.39, 46.0], [-0.1, 4.42, 45.6], [-0.73, 2.33, 45.48], [-4.74, 5.29, 45.03], [-5.37, 3.19, 44.9], [-4.25, 0.72, 44.51], [-3.5, 2.68, 44.19], [-2.03, 0.49, 44.03], [-0.96, 4.22, 43.68], [-1.71, 2.49, 43.61], [-0.23, 6.1, 43.43], [-6.36, 3.26, 43.1], [-4.96, 0.58, 42.6], [-1.98, 2.35, 41.76], [-0.57, 6.16, 41.27], [-0.14, 1.7, 40.93], [-5.23, 0.43, 40.75], [-5.99, -1.29, 40.68], [-4.9, 2.44, 40.33], [-3.44, 0.26, 40.18], [-2.69, 2.2, 39.85], [-1.57, -0.26, 39.46], [-2.2, 4.14, 39.34], [-6.2, 0.6, 38.88], [-0.27, 3.38, 38.76], [-5.72, 2.54, 38.36], [-4.97, 4.49, 38.05], [-3.5, 2.3, 37.88], [-2.43, -0.47, 37.53], [-3.18, 4.3, 37.47], [-1.69, 1.41, 37.29], [-1.26, 3.45, 36.95], [-12.99, -2.49, 36.46], [-3.45, 4.17, 35.61], [-2.05, 1.49, 35.13], [-1.62, 3.53, 34.77], [-0.15, 0.65, 34.6], [-0.92, 5.43, 34.53], [-6.38, 4.25, 34.24], [-4.93, 2.05, 34.05], [-4.22, 3.98, 33.75], [-3.04, 1.57, 33.32], [-3.76, -0.53, 33.28], [-1.12, 0.81, 32.73], [-1.77, 5.22, 32.59], [-0.66, 2.76, 32.15], [-6.47, -0.17, 31.89], [-5.07, 4.12, 31.8], [-3.98, 1.36, 31.39], [-4.59, -0.38, 31.56], [-3.2, 3.22, 31.11], [-2.97, 5.28, 30.89], [-1.49, 2.58, 30.43]], "largest_force_eV_per_A": 0.069}, "run_times": ["structure search with the learned potential PET-MAD and D3 (244 atoms): 362 s on 16 vCPUs (AMD EPYC).", "r²SCAN+rVV10 potentials and edges of a bulk crystal in our DFT code, 2 runs (3 to 20 atoms): 3 to 7 s each on 16 vCPUs (AMD EPYC).", "HSE06 band edges of a bulk crystal in our DFT code (3 atoms): 6 s on 16 vCPUs (AMD EPYC).", "HSE06 band edges of a bulk crystal in our DFT code (20 atoms): 40 s on 60 vCPUs (AMD EPYC).", "r²SCAN+rVV10 relaxation of a slab in our DFT code, 3 runs (84 to 244 atoms): 128 to 2,339 s each on 16 vCPUs (Intel Xeon).", "r²SCAN+rVV10 single point of a slab in our DFT code, 3 runs (84 to 244 atoms): 74 to 595 s each on 16 vCPUs (AMD EPYC, Intel Xeon)."]}